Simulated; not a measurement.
{"material": "F-43m InP(111)B on R3m InSe(0001)", "family": "junctions of semiconductors and insulators", "design": {"substrate": "InSe R3m", "film": "InP", "fit": 1}, "method": "One abrupt interface between two stoichiometric slabs in vacuum, at 0 K, with the film strained to the substrate. Indices are on the axes of each space group's standard setting. Each crystal was relaxed beforehand in r²SCAN+rVV10 in VASP. The learned potential PET-MAD ranked its faces and endings, and with D3 chose the arrangement, and but for magnetic metals and some other magnets set the film's thinning and inner displacements and each slab's far face, which DFT holds as they are. r²SCAN+rVV10 in our DFT code (PAW, 480 eV, dipole correction) relaxed up to 6 Å on each side of the interface, and the same atoms of each slab alone, for up to three pairs of endings. The values are those of the pair with the highest work of separation less the cost of its two cuts, which is the potential's less what the bare slabs gain in DFT. Band edges are those of the unstrained bulk crystals in HSE06, plus any spin–orbit shift from r²SCAN in VASP, lined up by the atoms' potentials in each slab's middle, and followed to the interface along any field there.", "check_against_measurements": {"summary": "The valence offsets were compared with published measurements on 103 pairs, whatever face was measured, and the conduction offsets on 40, many of them derived from measured gaps. They were 0.91 and 0.93 eV off (root mean square). Half of the valence offsets were within 0.38 eV, but 19 missed by over 1 eV, and the worst by 3.9 eV. Sorted afterwards, those with a face that is said to be made neutral by a partly filled plane, or with a warning of a field, did no better than predicting no change, and those with a gap of over 6 eV were about 1.2 eV off. The work and the dipole are unchecked. About a fifth of the library was added after this comparison: most of its magnets, ordered alloys and semimetals, every crystal of over 24 atoms, and those with Pr, Nd or a noble gas.", "properties": {"valence offset": {"bar": "missed, with a mean error in a change of 0.92 eV, against a bar of 0.35 and 1.76 for predicting no change", "least_change_taken_as_resolved": "0.95 eV"}, "conduction offset": {"bar": "missed, with a mean error in a change of 0.70 eV, against a bar of 0.35 and 1.42 for predicting no change", "least_change_taken_as_resolved": "0.95 eV"}}}, "known_limit": "Our DFT code often warns that a k-mesh, which is shifted off Γ, lacks the crystal's symmetry. For 107 bulk crystals with that warning, the HSE06 gaps were within 0.1 eV of VASP's. Its effect on the slabs is untested.", "warnings": ["Nothing tests how far the two crystals would react in time, or whether this interface could be grown. Other faces, endings or oxygen contents can give very different values."], "caution": "Some of these results are doubtful; see the notes after them.", "substrate": {"formula": "InSe", "space_group": "R3m", "lattice_lengths_A": [4.022, 4.022, 25.297], "face": "(0001)", "cells_in_the_ending": 1, "outer_planes_before_relaxing": "Se, In at 1.3 Å", "on_the_relaxed_bare_face": "each element's outermost atom lies at a depth of 0.0 Å for Se and 1.3 Å for In", "hse06_gap_eV": 1.12, "r2scan_rvv10_gap_without_spin_orbit_coupling_eV": 0.8, "spin_orbit_coupling_included": true, "bare_ionisation_energy_eV": 5.68, "bare_electron_affinity_eV": 4.55}, "film": {"formula": "InP", "space_group": "F-43m", "lattice_lengths_A": [5.886, 5.886, 5.886], "face": "(111)B", "cells_in_the_ending": 4, "outer_planes_before_relaxing": "In, P₄ at 2.5 Å", "on_the_relaxed_bare_face": "each element's outermost atom lies at a depth of 0.0 Å for In and 1.0 Å for P", "note": "The lattice lengths are the unstrained crystal's, and the bare levels the strained film's.", "hse06_gap_eV": 1.38, "r2scan_rvv10_gap_without_spin_orbit_coupling_eV": 1.06, "spin_orbit_coupling_included": true, "bare_ionisation_energy_eV": 4.91, "bare_electron_affinity_eV": 3.53}, "fit": "4 cells of InP(111)B on 4 of InSe(0001), with [1-10] along [1-210], in 56.0 Å² and 104 atoms; the film is strained by −3.4% and −3.4% in the plane and +2.2% along its normal", "values": {"valence_offset_eV": 1.09, "conduction_offset_eV": 1.35, "work_of_separation_J_per_m2": 0.35, "shortest_distance_across_A": 2.69, "interface_dipole_eV": 0.32, "alignment": "staggered (type II), with the lower conduction edge in InSe and the higher valence edge in InP"}, "standard_errors": {"valence_offset_eV": 0.2, "conduction_offset_eV": 0.2, "interface_dipole_eV": 0.2}, "definitions": {"valence_offset_eV": "The film's valence edge less the substrate's.", "conduction_offset_eV": "The film's conduction edge less the substrate's.", "work_of_separation_J_per_m2": "The energy to part the interface into two relaxed slabs, with the film still strained.", "shortest_distance_across_A": "The shortest distance between an atom of the substrate and one of the film.", "interface_dipole_eV": "How far joining raises the film's levels against the substrate's, from where a common vacuum level puts them.", "standard_errors": "Rough allowances for tied endings, a field in a slab, charge in r²SCAN's bands or a semimetal's gap on the k-mesh. They aren't statistical, and leave out the method's own error."}, "search": ["the learned potential PET-MAD, with D3's dispersion, relaxed 32 placings of 2 pairs of endings, and has a work of separation of 0.43 J/m² for this one", "InSe ends, before relaxing and in one cell of its face, in Se, In at 1.3 Å", "InP(111)B is made neutral by a partly filled outer plane, and ends, before relaxing and in 4 cells of its face, in In, P₄ at 2.5 Å"], "other_endings": ["in the same DFT with InP ending in P₃, In₄ at 0.8 Å, which ranks 0.23 J/m² behind: valence offset −0.36 eV, conduction offset −0.10 eV, dipole +0.30 eV and work of separation 0.25 J/m², with a bare ionisation energy of 6.34 eV for InP and P–Se nearest across (its joined cell's furthest atom, of In, moved 0.42 Å; less sure, for a field in a slab, next to no gap in the joined cell and states deep in a bare slab's gap)"], "bonding": "shortest distance across 2.69 Å (In–Se, the film's atom first); contacts within 1.17 times their covalent radii and 0.7 Å of both atoms' shortest: In–Se 1.8 per nm² at 2.69 Å", "structure": {"cell_A": [[8.044, 0.0, 0.0], [-4.022, 6.966, 0.0], [0.0, 0.0, 60.48]], "symbols": "Se In In Se Se In In Se Se In In Se Se In In Se Se In In Se Se In In Se Se In In Se Se In In Se Se In In Se Se In In Se Se In In Se Se In In Se In In In P P P P In In In In P P P P In In In In P P P P In In In In P P P P In In In In P P P P In In In In P P P P In In In In P P P P In", "substrate_atoms": 48, "positions_from_the_learned_potential_A": [[2.02, 3.49, 6.81], [0.0, 2.33, 8.08], [-0.0, 2.32, 10.87], [4.02, 0.0, 12.14], [-0.0, 2.32, 15.25], [2.01, 1.16, 16.52], [2.01, 1.16, 19.31], [0.0, 2.32, 20.58], [2.01, 1.16, 23.68], [4.01, 6.96, 24.93], [-2.01, 3.48, 27.8], [2.01, 1.15, 28.65], [4.03, 0.01, 6.81], [-2.01, 5.81, 8.08], [-2.01, 5.81, 10.87], [2.01, 3.48, 12.14], [-2.01, 5.81, 15.25], [0.0, 4.64, 16.52], [0.0, 4.64, 19.31], [-2.01, 5.81, 20.58], [-0.0, 4.64, 23.68], [6.03, 3.48, 24.98], [3.86, 6.87, 27.71], [0.0, 4.63, 29.12], [-2.01, 3.49, 6.81], [4.03, 2.33, 8.08], [4.02, 2.32, 10.87], [8.04, 0.0, 12.14], [4.02, 2.32, 15.25], [6.03, 1.16, 16.52], [6.03, 1.16, 19.31], [4.02, 2.32, 20.58], [6.03, 1.16, 23.68], [0.01, 6.96, 24.93], [2.02, 3.66, 27.71], [6.04, 1.16, 29.12], [0.0, 0.01, 6.81], [2.02, 5.81, 8.08], [2.01, 5.81, 10.87], [6.03, 3.48, 12.14], [2.01, 5.81, 15.25], [4.02, 4.64, 16.52], [4.02, 4.64, 19.31], [2.01, 5.81, 20.58], [4.02, 4.64, 23.68], [2.01, 3.5, 24.92], [0.17, 6.87, 27.71], [4.03, 4.63, 29.12], [1.87, 5.71, 53.67], [-1.83, 5.72, 53.67], [0.02, 2.5, 53.67], [5.74, 3.31, 53.53], [2.35, 3.3, 53.53], [4.05, 0.37, 53.53], [-4.0, 6.96, 53.43], [2.04, 3.47, 50.95], [6.03, 3.47, 50.95], [0.02, 0.0, 50.84], [4.04, 0.02, 50.95], [6.04, 1.17, 49.97], [2.04, 1.17, 49.97], [0.01, 4.65, 50.01], [4.04, 4.63, 49.97], [2.02, 1.16, 47.45], [6.04, 1.16, 47.45], [4.03, 4.65, 47.45], [0.01, 4.65, 47.45], [2.02, 5.81, 46.51], [-2.0, 5.81, 46.51], [0.01, 2.32, 46.51], [4.03, 2.32, 46.51], [-2.0, 5.81, 43.97], [2.02, 5.81, 43.97], [4.03, 2.32, 43.97], [0.01, 2.32, 43.97], [2.02, 3.49, 43.04], [-2.0, 3.49, 43.04], [0.01, 0.0, 43.04], [4.03, 0.0, 43.04], [-2.0, 3.49, 40.5], [2.02, 3.49, 40.5], [4.03, 0.0, 40.5], [0.01, 0.0, 40.5], [2.02, 1.16, 39.56], [6.04, 1.16, 39.56], [4.03, 4.65, 39.56], [0.01, 4.65, 39.56], [6.04, 1.16, 37.02], [2.02, 1.16, 37.02], [0.01, 4.65, 37.02], [4.03, 4.65, 37.02], [-2.0, 5.8, 36.17], [2.02, 5.81, 35.92], [4.03, 2.33, 36.17], [0.0, 2.33, 36.17], [2.01, 5.81, 33.17], [-2.01, 5.66, 33.65], [-0.13, 2.4, 33.65], [4.15, 2.4, 33.65], [-2.01, 3.49, 32.43], [2.01, 3.34, 32.63], [3.89, 0.08, 32.62], [0.13, 0.08, 32.63], [2.01, 1.17, 31.26]], "relaxed_positions_A": [[2.02, 3.49, 6.81], [0.0, 2.33, 8.08], [0.0, 2.32, 10.87], [4.02, 0.0, 12.14], [0.0, 2.32, 15.25], [2.01, 1.16, 16.52], [2.01, 1.16, 19.31], [0.0, 2.32, 20.58], [2.01, 1.16, 23.68], [4.01, 6.96, 24.94], [-2.02, 3.48, 27.81], [2.01, 1.16, 28.62], [4.03, 0.01, 6.81], [-2.01, 5.81, 8.08], [-2.01, 5.81, 10.87], [2.01, 3.48, 12.14], [-2.01, 5.81, 15.25], [0.0, 4.64, 16.52], [0.0, 4.64, 19.31], [-2.01, 5.81, 20.58], [0.0, 4.64, 23.68], [6.03, 3.48, 24.99], [3.86, 6.88, 27.71], [-0.01, 4.64, 29.11], [-2.01, 3.49, 6.81], [4.03, 2.33, 8.08], [4.02, 2.32, 10.87], [8.04, 0.0, 12.14], [4.02, 2.32, 15.25], [6.03, 1.16, 16.52], [6.03, 1.16, 19.31], [4.02, 2.32, 20.58], [6.03, 1.16, 23.68], [0.01, 6.96, 24.94], [2.01, 3.67, 27.71], [6.03, 1.17, 29.11], [0.0, 0.01, 6.81], [2.02, 5.81, 8.08], [2.01, 5.81, 10.87], [6.03, 3.48, 12.14], [2.01, 5.81, 15.25], [4.02, 4.64, 16.52], [4.02, 4.64, 19.31], [2.01, 5.81, 20.58], [4.02, 4.64, 23.68], [2.01, 3.5, 24.94], [0.16, 6.87, 27.71], [4.02, 4.64, 29.11], [1.89, 5.71, 53.64], [-1.82, 5.71, 53.64], [0.03, 2.49, 53.64], [5.75, 3.3, 53.5], [2.36, 3.29, 53.5], [4.06, 0.36, 53.5], [-3.99, 6.96, 53.4], [2.05, 3.47, 50.92], [6.04, 3.47, 50.92], [0.03, -0.01, 50.81], [4.05, 0.02, 50.92], [6.05, 1.16, 49.94], [2.05, 1.16, 49.94], [0.03, 4.64, 49.98], [4.05, 4.62, 49.94], [2.03, 1.16, 47.42], [6.05, 1.16, 47.42], [4.04, 4.64, 47.42], [0.02, 4.64, 47.42], [2.03, 5.8, 46.48], [-1.99, 5.8, 46.48], [0.02, 2.32, 46.48], [4.04, 2.32, 46.48], [-1.99, 5.8, 43.94], [2.03, 5.8, 43.94], [4.04, 2.32, 43.94], [0.02, 2.32, 43.94], [2.03, 3.48, 43.01], [-1.99, 3.48, 43.01], [0.02, -0.0, 43.01], [4.04, -0.0, 43.01], [-1.99, 3.48, 40.47], [2.03, 3.48, 40.47], [4.04, -0.0, 40.47], [0.02, -0.0, 40.47], [2.03, 1.16, 39.53], [6.05, 1.16, 39.53], [4.04, 4.64, 39.53], [0.02, 4.64, 39.53], [6.05, 1.16, 36.99], [2.03, 1.16, 36.99], [0.02, 4.64, 36.99], [4.04, 4.64, 36.99], [-1.99, 5.79, 36.11], [2.03, 5.8, 35.9], [4.05, 2.32, 36.11], [0.01, 2.32, 36.12], [2.0, 5.82, 33.24], [-2.0, 5.64, 33.6], [-0.13, 2.4, 33.61], [4.17, 2.4, 33.6], [-1.99, 3.48, 32.34], [2.02, 3.37, 32.59], [3.91, 0.07, 32.57], [0.11, 0.05, 32.59], [1.99, 1.18, 31.31]], "largest_force_eV_per_A": 0.018}, "notes_on_the_results": {"warnings": ["The slab of InP carries a field, by which its levels are put 0.15 eV higher at the interface than in its middle. The values are less sure for that.", "Alone, the slab of InP has states deep in its gap, as a face that isn't fully reconstructed does. Its bare levels, the dipole and the work may therefore be far from a real surface's, and so may the line-up where the crystals hardly bond.", "In r²SCAN's narrower gaps the two crystals' bands overlap, so charge that passes between them may make the offsets too small.", "The joined cell has rearranged, moving an atom of In in InP by 2.7 Å, and another search could end elsewhere.", "Alone, the slab of InP has rearranged, moving an atom of In by 2.7 Å, much as in the joined cell. Its bare levels are that slab's, and the work is measured against it."]}, "run_times": ["structure search with the learned potential PET-MAD and D3 (104 atoms): 141 s on 16 vCPUs (AMD EPYC).", "r²SCAN+rVV10 potentials and edges of a bulk crystal in our DFT code, 2 runs (2 to 4 atoms): 8 to 13 s each on 16 vCPUs (Intel Xeon).", "HSE06 band edges of a bulk crystal in our DFT code, 2 runs (2 to 4 atoms): 13 to 19 s each on 16 vCPUs (AMD EPYC, Intel Xeon).", "r²SCAN+rVV10 relaxation of a slab in our DFT code, 5 runs (48 to 104 atoms): 42 to 414 s each on 16 vCPUs (Intel Xeon).", "r²SCAN+rVV10 single point of a slab in our DFT code, 5 runs (48 to 104 atoms): 31 to 550 s each on 16 vCPUs (AMD EPYC, Intel Xeon)."]}